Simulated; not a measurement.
{"material": "Pnma ThS₂(001) on C2/m HgCdO₂(100)", "family": "junctions of semiconductors and insulators", "design": {"substrate": "HgCdO2", "film": "ThS2", "fit": 1}, "method": "One abrupt interface between two stoichiometric slabs in vacuum, at 0 K, with the film strained to the substrate. Indices are on the axes of each space group's standard setting. Each crystal was relaxed beforehand in r²SCAN+rVV10 in VASP. The learned potential PET-MAD ranked its faces and endings, and with D3 chose the arrangement, and but for magnetic metals and some other magnets set the film's thinning and inner displacements and each slab's far face, which DFT holds as they are. r²SCAN+rVV10 in our DFT code (PAW, 480 eV, dipole correction) relaxed up to 6 Å on each side of the interface, and the same atoms of each slab alone, for up to three pairs of endings. The values are those of the pair with the highest work of separation less the cost of its two cuts, which is the potential's less what the bare slabs gain in DFT. Band edges are those of the unstrained bulk crystals in HSE06, plus any spin–orbit shift from r²SCAN in VASP, lined up by the atoms' potentials in each slab's middle, and followed to the interface along any field there.", "check_against_measurements": {"summary": "The valence offsets were compared with published measurements on 103 pairs, whatever face was measured, and the conduction offsets on 40, many of them derived from measured gaps. They were 0.91 and 0.93 eV off (root mean square). Half of the valence offsets were within 0.38 eV, but 19 missed by over 1 eV, and the worst by 3.9 eV. Sorted afterwards, those with a face that is said to be made neutral by a partly filled plane, or with a warning of a field, did no better than predicting no change, and those with a gap of over 6 eV were about 1.2 eV off. The work and the dipole are unchecked. About a fifth of the library was added after this comparison: most of its magnets, ordered alloys and semimetals, every crystal of over 24 atoms, and those with Pr, Nd or a noble gas.", "properties": {"valence offset": {"bar": "missed, with a mean error in a change of 0.92 eV, against a bar of 0.35 and 1.76 for predicting no change", "least_change_taken_as_resolved": "0.95 eV"}, "conduction offset": {"bar": "missed, with a mean error in a change of 0.70 eV, against a bar of 0.35 and 1.42 for predicting no change", "least_change_taken_as_resolved": "0.95 eV"}}}, "known_limit": "Our DFT code often warns that a k-mesh, which is shifted off Γ, lacks the crystal's symmetry. For 107 bulk crystals with that warning, the HSE06 gaps were within 0.1 eV of VASP's. Its effect on the slabs is untested.", "warnings": ["Nothing tests how far the two crystals would react in time, or whether this interface could be grown. Other faces, endings or oxygen contents can give very different values."], "caution": "Some of these results are doubtful; see the notes after them.", "substrate": {"formula": "HgCdO2", "space_group": "C2/m", "lattice_lengths_A": [6.019, 3.463, 6.466], "face": "(100)", "cells_in_the_ending": 1, "outer_planes_before_relaxing": "O, HgCd at 0.7 Å, O at 1.4 Å, O at 2.9 Å", "on_the_relaxed_bare_face": "each element's outermost atom lies at a depth of 0.0 Å for O, 0.5 Å for Hg and 0.6 Å for Cd", "hse06_gap_eV": 1.85, "r2scan_rvv10_gap_without_spin_orbit_coupling_eV": 0.79, "spin_orbit_coupling_included": true, "bare_ionisation_energy_eV": 6.46, "bare_electron_affinity_eV": 4.61}, "film": {"formula": "ThS2", "space_group": "Pnma", "lattice_lengths_A": [7.269, 4.285, 8.624], "face": "(001)", "cells_in_the_ending": 1, "outer_planes_before_relaxing": "S, Th at 0.4 Å, S at 0.8 Å, S at 2.0 Å", "on_the_relaxed_bare_face": "each element's outermost atom lies at a depth of 0.0 Å for S and 0.8 Å for Th", "note": "The lattice lengths are the unstrained crystal's, and the bare levels the strained film's.", "hse06_gap_eV": 1.65, "r2scan_rvv10_gap_without_spin_orbit_coupling_eV": 1.3, "spin_orbit_coupling_included": true, "bare_ionisation_energy_eV": 5.43, "bare_electron_affinity_eV": 3.78}, "fit": "3 cells of ThS₂(001) on 4 of HgCdO₂(100), with [100] along [010], in 89.6 Å² and 236 atoms; the film is strained by +0.6% and −4.7% in the plane and +2.0% along its normal", "values": {"valence_offset_eV": 0.73, "conduction_offset_eV": 0.53, "work_of_separation_J_per_m2": 0.89, "shortest_distance_across_A": 2.08, "interface_dipole_eV": -0.3, "alignment": "staggered (type II), with the lower conduction edge in HgCdO₂ and the higher valence edge in ThS₂"}, "standard_errors": {}, "definitions": {"valence_offset_eV": "The film's valence edge less the substrate's.", "conduction_offset_eV": "The film's conduction edge less the substrate's.", "work_of_separation_J_per_m2": "The energy to part the interface into two relaxed slabs, with the film still strained.", "shortest_distance_across_A": "The shortest distance between an atom of the substrate and one of the film.", "interface_dipole_eV": "How far joining raises the film's levels against the substrate's, from where a common vacuum level puts them."}, "search": ["the learned potential PET-MAD, with D3's dispersion, relaxed 32 placings, and has a work of separation of 1.24 J/m² for this one", "HgCdO₂ ends, before relaxing and in one cell of its face, in O, HgCd at 0.7 Å, O at 1.4 Å, O at 2.9 Å", "ThS₂ ends, before relaxing and in one cell of its face, in S, Th at 0.4 Å, S at 0.8 Å, S at 2.0 Å"], "other_endings": [], "bonding": "shortest distance across 2.08 Å (Th–O, the film's atom first); contacts within 1.17 times their covalent radii and 0.7 Å of both atoms' shortest: Th–O 3.3 per nm² at 2.08–2.28 Å, S–Cd 1.1 per nm² at 2.73 Å", "structure": {"cell_A": [[6.927, 0.0, 0.0], [0.0, 12.932, 0.0], [0.0, 0.0, 64.0]], "symbols": "O Hg Cd O O Hg Cd O O Hg Cd O O Hg Cd O O Hg Cd O O Hg Cd O O Hg Cd O O Hg Cd O O Hg Cd O O Hg Cd O O Hg Cd O O Hg Cd O O Hg Cd O O Hg Cd O O Hg Cd O O Hg Cd O O Hg Cd O O Hg Cd O O Hg Cd O O Hg Cd O O Hg Cd O O Hg Cd O O Hg Cd O O Hg Cd O O Hg Cd O O Hg Cd O O Hg Cd O O Hg Cd O O Hg Cd O O Hg Cd O O Hg Cd O O Hg Cd O S Th S S Th S S Th S S Th S S Th S S Th S S Th S S Th S S Th S S Th S S Th S S Th S S Th S S Th S S Th S S Th S S Th S S Th S S Th S S Th S S Th S S Th S S Th S S Th S S Th S S Th S S Th S S Th S S Th S S Th S S Th S S Th S S Th S S Th S S Th S S Th S", "substrate_atoms": 128, "positions_from_the_learned_potential_A": [[1.73, 3.6, 7.72], [1.73, 5.49, 8.24], [6.93, 2.37, 8.35], [1.73, 0.92, 8.79], [0.0, 2.71, 10.6], [0.0, 4.57, 11.21], [1.73, 1.33, 11.13], [6.92, 6.44, 11.8], [1.73, 1.89, 13.37], [1.73, 3.76, 14.06], [0.0, 0.53, 14.06], [1.73, 5.63, 14.74], [0.0, 1.14, 16.28], [0.0, 3.01, 16.97], [1.73, 6.24, 16.97], [0.0, 4.88, 17.66], [1.73, 0.39, 19.2], [1.73, 2.26, 19.88], [0.0, 5.49, 19.88], [1.73, 4.12, 20.57], [0.0, 6.1, 22.11], [0.0, 1.5, 22.8], [1.73, 4.74, 22.8], [0.0, 3.37, 23.48], [1.75, 5.24, 25.09], [1.68, 0.74, 25.79], [6.92, 3.93, 25.65], [1.6, 2.59, 26.53], [6.87, 4.07, 29.62], [6.83, 12.45, 28.66], [1.76, 2.93, 28.77], [6.8, 1.2, 29.7], [1.73, 10.07, 7.72], [1.73, 11.95, 8.24], [6.93, 8.83, 8.35], [1.73, 7.39, 8.79], [0.0, 9.18, 10.6], [0.0, 11.04, 11.21], [1.73, 7.8, 11.13], [6.92, 12.91, 11.8], [1.73, 8.35, 13.37], [1.73, 10.22, 14.06], [0.0, 6.99, 14.06], [1.73, 12.09, 14.74], [0.0, 7.6, 16.28], [0.0, 9.47, 16.97], [1.73, 12.71, 16.97], [0.0, 11.34, 17.66], [1.73, 6.85, 19.2], [1.73, 8.72, 19.88], [0.0, 11.95, 19.88], [1.73, 10.59, 20.57], [0.0, 12.57, 22.11], [0.0, 7.97, 22.8], [1.73, 11.2, 22.8], [0.0, 9.84, 23.48], [1.75, 11.85, 25.05], [1.74, 7.13, 25.67], [0.0, 10.4, 25.62], [1.72, 9.01, 26.25], [6.92, 10.7, 27.81], [6.88, 6.25, 28.11], [1.76, 9.41, 28.5], [6.86, 8.57, 29.68], [5.2, 3.6, 7.72], [5.2, 5.49, 8.24], [3.46, 2.37, 8.35], [5.19, 0.92, 8.79], [3.46, 2.71, 10.6], [3.46, 4.57, 11.21], [5.19, 1.33, 11.13], [3.46, 6.44, 11.8], [5.19, 1.89, 13.37], [5.19, 3.76, 14.06], [3.46, 0.53, 14.06], [5.19, 5.63, 14.74], [3.46, 1.14, 16.28], [3.46, 3.01, 16.97], [5.19, 6.24, 16.97], [3.46, 4.88, 17.66], [5.19, 0.39, 19.2], [5.19, 2.26, 19.88], [3.46, 5.49, 19.88], [5.19, 4.12, 20.57], [3.46, 6.1, 22.11], [3.46, 1.5, 22.8], [5.19, 4.74, 22.8], [3.46, 3.37, 23.48], [5.16, 5.22, 25.07], [5.25, 0.75, 25.76], [3.46, 3.87, 25.81], [5.3, 2.59, 26.5], [3.47, 4.28, 28.11], [3.51, 12.64, 28.54], [5.19, 2.92, 28.78], [3.5, 1.6, 29.01], [5.2, 10.07, 7.72], [5.2, 11.95, 8.24], [3.46, 8.83, 8.35], [5.19, 7.39, 8.79], [3.46, 9.18, 10.6], [3.46, 11.04, 11.21], [5.19, 7.8, 11.13], [3.46, 12.91, 11.8], [5.19, 8.35, 13.37], [5.19, 10.22, 14.06], [3.46, 6.99, 14.06], [5.19, 12.09, 14.74], [3.46, 7.6, 16.28], [3.46, 9.47, 16.97], [5.19, 12.71, 16.97], [3.46, 11.34, 17.66], [5.19, 6.85, 19.2], [5.19, 8.72, 19.88], [3.46, 11.95, 19.88], [5.19, 10.59, 20.57], [3.46, 12.57, 22.11], [3.46, 7.97, 22.8], [5.19, 11.2, 22.8], [3.46, 9.84, 23.48], [5.19, 11.85, 25.04], [5.18, 7.12, 25.62], [3.46, 10.41, 25.68], [5.19, 9.0, 26.17], [3.5, 10.77, 27.95], [3.46, 6.2, 28.58], [5.18, 9.32, 28.41], [3.46, 8.12, 28.95], [5.25, 2.48, 56.28], [3.8, 0.32, 55.39], [1.0, 0.32, 55.51], [2.97, 2.48, 53.87], [0.27, 2.48, 53.77], [5.36, 0.32, 53.12], [1.84, 0.33, 51.7], [3.73, 2.49, 51.21], [6.51, 2.48, 50.9], [4.48, 0.34, 49.63], [0.31, 0.32, 49.24], [2.22, 2.48, 48.79], [5.69, 2.48, 47.35], [3.77, 0.33, 46.89], [1.02, 0.33, 46.5], [3.05, 2.48, 45.23], [0.3, 2.5, 44.84], [5.31, 0.33, 44.39], [1.85, 0.34, 42.95], [3.76, 2.5, 42.49], [6.51, 2.48, 42.11], [4.48, 0.34, 40.83], [0.31, 0.32, 40.45], [2.22, 2.48, 39.99], [5.69, 2.48, 38.55], [3.77, 0.33, 38.09], [1.02, 0.33, 37.71], [3.05, 2.48, 36.44], [0.28, 2.49, 36.05], [5.3, 0.35, 35.66], [1.79, 0.32, 34.27], [3.68, 2.5, 33.63], [6.37, 2.53, 33.41], [4.35, 0.31, 31.93], [0.22, 0.42, 31.81], [2.01, 2.51, 31.44], [5.25, 11.1, 56.28], [3.8, 8.94, 55.39], [1.0, 8.94, 55.51], [2.97, 11.1, 53.87], [0.27, 11.1, 53.77], [5.36, 8.94, 53.12], [1.84, 8.95, 51.7], [3.73, 11.11, 51.21], [6.51, 11.1, 50.9], [4.48, 8.96, 49.63], [0.31, 8.94, 49.24], [2.22, 11.1, 48.79], [5.69, 11.11, 47.35], [3.77, 8.95, 46.89], [1.02, 8.96, 46.5], [3.05, 11.11, 45.23], [0.3, 11.12, 44.84], [5.31, 8.96, 44.39], [1.85, 8.96, 42.95], [3.76, 11.12, 42.49], [6.51, 11.1, 42.11], [4.48, 8.96, 40.83], [0.31, 8.94, 40.45], [2.22, 11.1, 39.99], [5.69, 11.11, 38.55], [3.77, 8.95, 38.09], [1.02, 8.96, 37.71], [3.05, 11.11, 36.44], [0.27, 11.11, 36.01], [5.3, 8.96, 35.66], [1.78, 8.96, 34.26], [3.65, 11.09, 33.55], [6.36, 11.12, 33.37], [4.3, 8.99, 31.9], [0.22, 8.91, 31.72], [1.82, 11.17, 31.04], [5.25, 6.79, 56.28], [3.8, 4.63, 55.39], [1.0, 4.63, 55.51], [2.97, 6.79, 53.87], [0.27, 6.79, 53.77], [5.36, 4.63, 53.12], [1.84, 4.64, 51.7], [3.73, 6.8, 51.21], [6.51, 6.79, 50.9], [4.48, 4.65, 49.63], [0.31, 4.63, 49.24], [2.22, 6.79, 48.79], [5.69, 6.79, 47.35], [3.77, 4.64, 46.89], [1.02, 4.65, 46.5], [3.05, 6.8, 45.23], [0.3, 6.81, 44.84], [5.31, 4.65, 44.39], [1.85, 4.65, 42.95], [3.76, 6.81, 42.49], [6.51, 6.79, 42.11], [4.48, 4.65, 40.83], [0.31, 4.63, 40.45], [2.22, 6.79, 39.99], [5.69, 6.79, 38.55], [3.77, 4.64, 38.09], [1.02, 4.65, 37.71], [3.05, 6.8, 36.44], [0.26, 6.8, 36.0], [5.29, 4.63, 35.66], [1.77, 4.66, 34.29], [3.61, 6.79, 33.54], [6.32, 6.78, 33.37], [4.35, 4.62, 31.88], [0.23, 4.62, 31.7], [1.93, 6.72, 31.27]], "relaxed_positions_A": [[1.73, 3.6, 7.72], [1.73, 5.49, 8.24], [6.93, 2.37, 8.35], [1.73, 0.92, 8.79], [0.0, 2.71, 10.6], [0.0, 4.57, 11.21], [1.73, 1.33, 11.13], [6.92, 6.44, 11.8], [1.73, 1.89, 13.37], [1.73, 3.76, 14.06], [0.0, 0.53, 14.06], [1.73, 5.63, 14.74], [0.0, 1.14, 16.28], [0.0, 3.01, 16.97], [1.73, 6.24, 16.97], [0.0, 4.88, 17.66], [1.73, 0.39, 19.2], [1.73, 2.26, 19.88], [0.0, 5.49, 19.88], [1.73, 4.12, 20.57], [0.0, 6.1, 22.11], [0.0, 1.5, 22.8], [1.73, 4.74, 22.8], [0.0, 3.37, 23.48], [1.75, 5.24, 25.07], [1.68, 0.75, 25.78], [6.92, 3.94, 25.66], [1.6, 2.6, 26.52], [6.86, 4.08, 29.62], [6.83, 12.48, 28.63], [1.73, 2.93, 28.78], [6.81, 1.23, 29.7], [1.73, 10.07, 7.72], [1.73, 11.95, 8.24], [6.93, 8.83, 8.35], [1.73, 7.39, 8.79], [0.0, 9.18, 10.6], [0.0, 11.04, 11.21], [1.73, 7.8, 11.13], [6.92, 12.91, 11.8], [1.73, 8.35, 13.37], [1.73, 10.22, 14.06], [0.0, 6.99, 14.06], [1.73, 12.09, 14.74], [0.0, 7.6, 16.28], [0.0, 9.47, 16.97], [1.73, 12.71, 16.97], [0.0, 11.34, 17.66], [1.73, 6.85, 19.2], [1.73, 8.72, 19.88], [0.0, 11.95, 19.88], [1.73, 10.59, 20.57], [0.0, 12.57, 22.11], [0.0, 7.97, 22.8], [1.73, 11.2, 22.8], [0.0, 9.84, 23.48], [1.75, 11.86, 25.04], [1.76, 7.14, 25.65], [0.0, 10.41, 25.6], [1.73, 9.03, 26.22], [6.91, 10.74, 27.78], [6.91, 6.22, 28.09], [1.74, 9.41, 28.48], [6.86, 8.65, 29.68], [5.2, 3.6, 7.72], [5.2, 5.49, 8.24], [3.46, 2.37, 8.35], [5.19, 0.92, 8.79], [3.46, 2.71, 10.6], [3.46, 4.57, 11.21], [5.19, 1.33, 11.13], [3.46, 6.44, 11.8], [5.19, 1.89, 13.37], [5.19, 3.76, 14.06], [3.46, 0.53, 14.06], [5.19, 5.63, 14.74], [3.46, 1.14, 16.28], [3.46, 3.01, 16.97], [5.19, 6.24, 16.97], [3.46, 4.88, 17.66], [5.19, 0.39, 19.2], [5.19, 2.26, 19.88], [3.46, 5.49, 19.88], [5.19, 4.12, 20.57], [3.46, 6.1, 22.11], [3.46, 1.5, 22.8], [5.19, 4.74, 22.8], [3.46, 3.37, 23.48], [5.16, 5.22, 25.06], [5.24, 0.76, 25.77], [3.46, 3.87, 25.82], [5.31, 2.61, 26.51], [3.45, 4.27, 28.11], [3.49, 12.63, 28.54], [5.17, 2.92, 28.8], [3.47, 1.61, 28.97], [5.2, 10.07, 7.72], [5.2, 11.95, 8.24], [3.46, 8.83, 8.35], [5.19, 7.39, 8.79], [3.46, 9.18, 10.6], [3.46, 11.04, 11.21], [5.19, 7.8, 11.13], [3.46, 12.91, 11.8], [5.19, 8.35, 13.37], [5.19, 10.22, 14.06], [3.46, 6.99, 14.06], [5.19, 12.09, 14.74], [3.46, 7.6, 16.28], [3.46, 9.47, 16.97], [5.19, 12.71, 16.97], [3.46, 11.34, 17.66], [5.19, 6.85, 19.2], [5.19, 8.72, 19.88], [3.46, 11.95, 19.88], [5.19, 10.59, 20.57], [3.46, 12.57, 22.11], [3.46, 7.97, 22.8], [5.19, 11.2, 22.8], [3.46, 9.84, 23.48], [5.18, 11.86, 25.03], [5.16, 7.12, 25.61], [3.46, 10.42, 25.68], [5.2, 9.01, 26.16], [3.5, 10.76, 27.94], [3.45, 6.2, 28.57], [5.19, 9.33, 28.41], [3.46, 8.13, 28.9], [5.23, 2.51, 56.31], [3.78, 0.35, 55.42], [0.98, 0.35, 55.53], [2.95, 2.51, 53.9], [0.25, 2.51, 53.8], [5.34, 0.35, 53.14], [1.82, 0.36, 51.73], [3.71, 2.52, 51.23], [6.49, 2.51, 50.93], [4.46, 0.37, 49.65], [0.29, 0.35, 49.27], [2.2, 2.51, 48.81], [5.67, 2.51, 47.37], [3.75, 0.36, 46.91], [1.0, 0.36, 46.53], [3.03, 2.52, 45.26], [0.28, 2.53, 44.87], [5.29, 0.37, 44.41], [1.83, 0.37, 42.98], [3.74, 2.53, 42.52], [6.49, 2.51, 42.13], [4.46, 0.37, 40.86], [0.29, 0.35, 40.48], [2.2, 2.51, 40.02], [5.67, 2.51, 38.58], [3.75, 0.36, 38.12], [1.0, 0.36, 37.74], [3.03, 2.52, 36.46], [0.27, 2.52, 36.09], [5.27, 0.38, 35.65], [1.77, 0.35, 34.28], [3.71, 2.53, 33.69], [6.41, 2.57, 33.41], [4.39, 0.35, 31.97], [0.25, 0.45, 31.8], [2.06, 2.56, 31.46], [5.23, 11.13, 56.31], [3.78, 8.97, 55.42], [0.98, 8.97, 55.53], [2.95, 11.13, 53.9], [0.25, 11.13, 53.8], [5.34, 8.97, 53.14], [1.82, 8.98, 51.73], [3.71, 11.14, 51.23], [6.49, 11.13, 50.93], [4.46, 8.99, 49.65], [0.29, 8.97, 49.27], [2.2, 11.13, 48.81], [5.67, 11.14, 47.37], [3.75, 8.98, 46.91], [1.0, 8.99, 46.53], [3.03, 11.14, 45.26], [0.28, 11.15, 44.87], [5.29, 8.99, 44.41], [1.83, 8.99, 42.98], [3.74, 11.15, 42.52], [6.49, 11.13, 42.13], [4.46, 8.99, 40.86], [0.29, 8.97, 40.48], [2.2, 11.13, 40.02], [5.67, 11.14, 38.58], [3.75, 8.98, 38.12], [1.0, 8.99, 37.74], [3.03, 11.14, 36.46], [0.26, 11.14, 36.06], [5.27, 8.98, 35.65], [1.75, 8.99, 34.28], [3.64, 11.14, 33.58], [6.36, 11.15, 33.37], [4.31, 9.02, 31.94], [0.23, 8.96, 31.72], [1.83, 11.21, 31.03], [5.23, 6.82, 56.31], [3.78, 4.66, 55.42], [0.98, 4.66, 55.53], [2.95, 6.82, 53.9], [0.25, 6.82, 53.8], [5.34, 4.66, 53.14], [1.82, 4.67, 51.73], [3.71, 6.83, 51.23], [6.49, 6.82, 50.93], [4.46, 4.68, 49.65], [0.29, 4.66, 49.27], [2.2, 6.82, 48.81], [5.67, 6.83, 47.37], [3.75, 4.67, 46.91], [1.0, 4.68, 46.53], [3.03, 6.83, 45.26], [0.28, 6.84, 44.87], [5.29, 4.68, 44.41], [1.83, 4.68, 42.98], [3.74, 6.84, 42.52], [6.49, 6.82, 42.13], [4.46, 4.68, 40.86], [0.29, 4.66, 40.48], [2.2, 6.82, 40.02], [5.67, 6.83, 38.58], [3.75, 4.67, 38.12], [1.0, 4.68, 37.74], [3.03, 6.83, 36.46], [0.26, 6.83, 36.05], [5.26, 4.66, 35.66], [1.76, 4.69, 34.29], [3.63, 6.83, 33.59], [6.35, 6.8, 33.37], [4.38, 4.66, 31.92], [0.23, 4.65, 31.69], [1.97, 6.75, 31.29]], "largest_force_eV_per_A": 0.06}, "notes_on_the_results": {"warnings": ["The joined cell has next to no gap in r²SCAN, so the offsets depend on how the states there are filled.", "The joined cell has rearranged, moving an atom of O in HgCdO₂ by 1.8 Å, and another search could end elsewhere.", "The crystals have begun to react or mix, and the values include that. These atoms have lost at least half of their shortest bonds to their own crystal, and are bonded to the other: 2 O of HgCdO₂ (from Hg to Th) and 1 Hg of HgCdO₂ (from O to Th)."]}, "run_times": ["structure search with the learned potential PET-MAD and D3 (236 atoms): 692 s on 16 vCPUs (AMD EPYC).", "r²SCAN+rVV10 potentials and edges of a bulk crystal in our DFT code, 2 runs (4 to 12 atoms): 4 to 7 s each on 16 vCPUs (AMD EPYC).", "HSE06 band edges of a bulk crystal in our DFT code, 2 runs (4 to 12 atoms): 6 to 9 s each on 16 vCPUs (AMD EPYC).", "r²SCAN+rVV10 relaxation of a slab in our DFT code, 3 runs (108 to 236 atoms): 112 to 1,025 s each on 16 vCPUs (AMD EPYC).", "r²SCAN+rVV10 single point of a slab in our DFT code (236 atoms): 438 s on 60 vCPUs (Intel Xeon).", "r²SCAN+rVV10 single point of a slab in our DFT code, 2 runs (108 to 128 atoms): 133 to 147 s each on 16 vCPUs (AMD EPYC, Intel Xeon)."]}